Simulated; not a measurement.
{"material": "Fm-3m BaS(100) on P2₁/c La₂SiO₅(010)", "family": "junctions of semiconductors and insulators", "design": {"substrate": "La2SiO5", "film": "BaS", "fit": 1}, "method": "One abrupt interface between two stoichiometric slabs in vacuum, at 0 K, with the film strained to the substrate. Indices are on the axes of each space group's standard setting. Each crystal was relaxed beforehand in r²SCAN+rVV10 in VASP. The learned potential PET-MAD ranked its faces and endings, and with D3 chose the arrangement, and but for magnetic metals and some other magnets set the film's thinning and inner displacements and each slab's far face, which DFT holds as they are. r²SCAN+rVV10 in our DFT code (PAW, 480 eV, dipole correction) relaxed up to 6 Å on each side of the interface, and the same atoms of each slab alone, for up to three pairs of endings. The values are those of the pair with the highest work of separation less the cost of its two cuts, which is the potential's less what the bare slabs gain in DFT. Band edges are those of the unstrained bulk crystals in HSE06, plus any spin–orbit shift from r²SCAN in VASP, lined up by the atoms' potentials in each slab's middle, and followed to the interface along any field there.", "check_against_measurements": {"summary": "The valence offsets were compared with published measurements on 103 pairs, whatever face was measured, and the conduction offsets on 40, many of them derived from measured gaps. They were 0.91 and 0.93 eV off (root mean square). Half of the valence offsets were within 0.38 eV, but 19 missed by over 1 eV, and the worst by 3.9 eV. Sorted afterwards, those with a face that is said to be made neutral by a partly filled plane, or with a warning of a field, did no better than predicting no change, and those with a gap of over 6 eV were about 1.2 eV off. The work and the dipole are unchecked. About a fifth of the library was added after this comparison: most of its magnets, ordered alloys and semimetals, every crystal of over 24 atoms, and those with Pr, Nd or a noble gas.", "properties": {"valence offset": {"bar": "missed, with a mean error in a change of 0.92 eV, against a bar of 0.35 and 1.76 for predicting no change", "least_change_taken_as_resolved": "0.95 eV"}, "conduction offset": {"bar": "missed, with a mean error in a change of 0.70 eV, against a bar of 0.35 and 1.42 for predicting no change", "least_change_taken_as_resolved": "0.95 eV"}}}, "known_limit": "Our DFT code often warns that a k-mesh, which is shifted off Γ, lacks the crystal's symmetry. For 107 bulk crystals with that warning, the HSE06 gaps were within 0.1 eV of VASP's. Its effect on the slabs is untested.", "warnings": ["Only those faces of La₂SiO₅ that have small cells were tried, so it may have one of lower energy.", "Nothing tests how far the two crystals would react in time, or whether this interface could be grown. Other faces, endings or oxygen contents can give very different values."], "substrate": {"formula": "La2SiO5", "space_group": "P2_1/c", "lattice_lengths_A": [9.279, 7.502, 7.012], "face": "(010)", "cells_in_the_ending": 1, "outer_planes_before_relaxing": "O, La₂O₂ at 0.8 Å, SiO at 1.3 Å, O at 1.6 Å", "on_the_relaxed_bare_face": "each element's outermost atom lies at a depth of 0.0 Å for O, 0.9 Å for La and 1.2 Å for Si", "hse06_gap_eV": 6.24, "r2scan_rvv10_gap_without_spin_orbit_coupling_eV": 5.07, "spin_orbit_coupling_included": true, "bare_ionisation_energy_eV": 6.88, "bare_electron_affinity_eV": 0.64}, "film": {"formula": "BaS", "space_group": "Fm-3m", "lattice_lengths_A": [6.388, 6.388, 6.388], "face": "(100)", "cells_in_the_ending": 1, "outer_planes_before_relaxing": "BaS, BaS at 3.2 Å", "on_the_relaxed_bare_face": "each element's outermost atom lies at a depth of 0.0 Å for Ba and 0.0 Å for S", "note": "The lattice lengths are the unstrained crystal's, and the bare levels the strained film's.", "hse06_gap_eV": 3.07, "r2scan_rvv10_gap_without_spin_orbit_coupling_eV": 2.5, "spin_orbit_coupling_included": true, "bare_ionisation_energy_eV": 4.98, "bare_electron_affinity_eV": 1.92}, "fit": "6 cells of BaS(100) on 2 of La₂SiO₅(010), with [01-1] along [100], in 123.3 Å² and 232 atoms; the film is strained by +2.8% and −2.0% in the plane and +0.1% along its normal", "values": {"valence_offset_eV": 1.61, "conduction_offset_eV": -1.57, "work_of_separation_J_per_m2": 0.63, "shortest_distance_across_A": 2.63, "interface_dipole_eV": -0.29, "alignment": "straddling (type I), with the lower conduction edge in BaS and the higher valence edge in BaS"}, "standard_errors": {}, "definitions": {"valence_offset_eV": "The film's valence edge less the substrate's.", "conduction_offset_eV": "The film's conduction edge less the substrate's.", "work_of_separation_J_per_m2": "The energy to part the interface into two relaxed slabs, with the film still strained.", "shortest_distance_across_A": "The shortest distance between an atom of the substrate and one of the film.", "interface_dipole_eV": "How far joining raises the film's levels against the substrate's, from where a common vacuum level puts them."}, "search": ["the learned potential PET-MAD, with D3's dispersion, relaxed 32 placings, and has a work of separation of 0.66 J/m² for this one", "La₂SiO₅ ends, before relaxing and in one cell of its face, in O, La₂O₂ at 0.8 Å, SiO at 1.3 Å, O at 1.6 Å", "BaS ends, before relaxing and in one cell of its face, in BaS, BaS at 3.2 Å"], "other_endings": [], "bonding": "shortest distance across 2.63 Å (Ba–O, the film's atom first); contacts within 1.17 times their covalent radii and 0.7 Å of both atoms' shortest: Ba–O 6.5 per nm² at 2.63–3.16 Å, S–La 4.1 per nm² at 2.89–3.64 Å, Ba–Si 0.8 per nm² at 3.32 Å, Ba–La 1.6 per nm² at 3.48–3.58 Å", "structure": {"cell_A": [[-2.962, 8.794, 0.0], [-14.023, 0.0, 0.0], [0.0, 0.0, 50.4]], "symbols": "O La O O La Si O O O O Si La O O La O O La O O La Si O O O O Si La O O La O O La O O La Si O O O O Si La O O La O O La O O La Si O O O O Si La O O La O O La O O La Si O O O O Si La O O La O O La O O La Si O O O O Si La O O La O O La O O La Si O O O O Si La O O La O O La O O La Si O O O O Si La O O La O O La O O La Si O O O O Si La O O La O O La O O La Si O O O O Si La O O La O Ba S Ba S Ba S Ba S Ba S Ba S Ba S Ba S Ba S Ba S Ba S Ba S Ba S Ba S Ba S Ba S Ba S Ba S Ba S Ba S Ba S Ba S Ba S Ba S Ba S Ba S Ba S Ba S Ba S Ba S Ba S Ba S Ba S Ba S Ba S Ba S", "substrate_atoms": 160, "positions_from_the_learned_potential_A": [[-7.29, 3.74, 6.99], [-6.09, 5.48, 8.04], [-14.21, 1.08, 7.78], [-5.99, 7.81, 7.79], [-8.11, 8.63, 7.84], [-7.39, 2.65, 8.15], [-8.26, 6.3, 8.23], [-3.75, 5.42, 8.58], [-6.21, 3.13, 9.21], [-1.72, 2.62, 9.15], [-2.46, 6.11, 9.3], [-1.85, 0.14, 9.47], [-4.22, 0.94, 9.59], [-9.67, 7.7, 9.71], [-3.92, 3.39, 9.99], [-2.1, 5.21, 10.6], [-5.68, 5.25, 10.63], [-7.49, 3.4, 11.35], [-6.06, 7.77, 11.49], [-0.67, 1.0, 11.51], [-5.44, 0.08, 11.54], [-5.89, 6.2, 11.91], [-5.29, 2.57, 11.97], [-2.82, 3.19, 12.23], [-7.14, 5.59, 12.77], [-4.66, 6.22, 13.02], [-4.1, 2.63, 13.07], [-4.57, 8.69, 13.42], [-9.31, 7.8, 13.44], [-3.9, 1.05, 13.48], [-2.47, 5.37, 13.64], [-4.34, 3.58, 14.34], [-7.84, 3.58, 14.38], [-5.97, 5.37, 15.08], [-0.39, 1.05, 15.25], [-5.81, 7.8, 15.29], [-8.07, 8.69, 15.3], [-7.6, 2.63, 15.65], [-8.17, 6.22, 15.71], [-3.64, 5.59, 15.96], [-6.34, 3.2, 16.52], [-1.8, 2.58, 16.77], [-2.37, 6.17, 16.82], [-1.9, 0.1, 17.17], [-4.17, 0.99, 17.19], [-9.58, 7.74, 17.23], [-4.0, 3.42, 17.39], [-2.13, 5.21, 18.1], [-5.64, 5.21, 18.13], [-7.51, 3.42, 18.84], [-6.07, 7.74, 19.0], [-0.66, 0.99, 19.04], [-5.41, 0.1, 19.06], [-5.88, 6.17, 19.41], [-5.31, 2.58, 19.46], [-2.83, 3.2, 19.71], [-7.17, 5.66, 20.24], [-4.66, 6.22, 20.51], [-4.09, 2.6, 20.57], [-4.52, 8.74, 20.98], [-9.34, 7.76, 20.94], [-3.89, 1.04, 20.98], [-2.47, 5.42, 21.12], [-4.32, 3.55, 21.84], [-7.7, 3.53, 21.64], [-6.05, 5.39, 22.43], [-14.38, 1.14, 22.87], [-5.8, 7.82, 22.87], [-8.09, 8.62, 22.87], [-7.51, 2.7, 23.01], [-8.27, 6.05, 23.21], [-3.72, 5.67, 23.3], [-6.36, 3.43, 23.9], [-1.68, 2.52, 24.57], [-2.51, 6.2, 24.28], [-2.0, 0.15, 24.71], [-4.18, 1.14, 24.59], [-9.64, 7.71, 24.55], [-3.99, 3.4, 24.48], [-2.45, 5.13, 25.47], [-14.3, 3.74, 6.99], [-13.11, 5.48, 8.04], [-7.19, 1.08, 7.78], [-13.0, 7.81, 7.79], [-15.13, 8.63, 7.84], [-14.4, 2.65, 8.15], [-15.27, 6.3, 8.23], [-10.76, 5.42, 8.58], [-13.22, 3.13, 9.21], [-8.73, 2.62, 9.15], [-9.47, 6.11, 9.3], [-8.86, 0.14, 9.47], [-11.23, 0.94, 9.59], [-2.66, 7.7, 9.71], [-10.93, 3.39, 9.99], [-9.12, 5.21, 10.6], [-12.69, 5.25, 10.63], [-14.5, 3.4, 11.35], [-13.08, 7.77, 11.49], [-7.68, 1.0, 11.51], [-12.45, 0.08, 11.54], [-12.9, 6.2, 11.91], [-12.31, 2.57, 11.97], [-9.83, 3.19, 12.23], [-14.15, 5.59, 12.77], [-11.68, 6.22, 13.02], [-11.11, 2.63, 13.07], [-11.58, 8.69, 13.42], [-16.33, 7.8, 13.44], [-10.91, 1.05, 13.48], [-9.48, 5.37, 13.64], [-11.35, 3.58, 14.34], [-14.85, 3.58, 14.38], [-12.98, 5.37, 15.08], [-7.41, 1.05, 15.25], [-12.82, 7.8, 15.29], [-15.08, 8.69, 15.3], [-14.61, 2.63, 15.65], [-15.18, 6.22, 15.71], [-10.65, 5.59, 15.96], [-13.35, 3.2, 16.52], [-8.82, 2.58, 16.77], [-9.38, 6.17, 16.82], [-8.91, 0.1, 17.17], [-11.18, 0.99, 17.19], [-16.59, 7.74, 17.23], [-11.01, 3.42, 17.39], [-9.14, 5.21, 18.1], [-12.65, 5.21, 18.13], [-14.52, 3.42, 18.84], [-13.09, 7.74, 19.0], [-7.67, 0.99, 19.04], [-12.42, 0.1, 19.06], [-12.89, 6.17, 19.41], [-12.32, 2.58, 19.46], [-9.84, 3.2, 19.71], [-14.16, 5.57, 20.26], [-11.7, 6.22, 20.53], [-11.1, 2.59, 20.57], [-11.56, 8.72, 20.94], [-16.32, 7.84, 21.01], [-10.92, 1.03, 21.0], [-9.51, 5.36, 21.09], [-11.35, 3.54, 21.84], [-15.0, 3.67, 22.17], [-13.04, 5.37, 22.55], [-7.21, 1.1, 22.72], [-12.71, 7.86, 22.88], [-15.08, 8.73, 23.01], [-14.56, 2.7, 23.4], [-15.24, 6.32, 23.28], [-10.81, 5.55, 23.39], [-13.19, 3.34, 24.02], [-8.9, 2.52, 23.83], [-9.55, 6.11, 24.26], [-8.69, 0.2, 24.6], [-10.89, 0.84, 24.81], [-2.81, 7.71, 24.81], [-10.88, 3.15, 24.69], [-9.49, 5.13, 25.53], [-10.24, 7.25, 43.41], [-7.41, 5.79, 43.41], [-7.4, 5.79, 40.28], [-10.24, 7.26, 40.29], [-10.24, 7.26, 37.07], [-7.41, 5.79, 37.07], [-7.41, 5.79, 33.88], [-10.24, 7.26, 33.88], [-10.23, 7.34, 30.7], [-7.45, 5.75, 30.53], [-7.54, 5.53, 27.26], [-10.55, 7.55, 27.64], [-8.76, 2.86, 43.41], [-5.92, 1.39, 43.41], [-5.92, 1.4, 40.28], [-8.76, 2.86, 40.29], [-8.76, 2.86, 37.07], [-5.93, 1.4, 37.07], [-5.93, 1.4, 33.88], [-8.76, 2.86, 33.88], [-8.71, 2.81, 30.63], [-5.87, 1.38, 30.61], [-5.79, 1.16, 27.32], [-8.81, 2.59, 27.34], [-12.94, 1.39, 43.41], [-13.07, 8.72, 43.41], [-13.06, 8.73, 40.28], [-12.94, 1.4, 40.29], [-12.94, 1.4, 37.07], [-13.07, 8.72, 37.07], [-13.07, 8.72, 33.88], [-12.94, 1.4, 33.88], [-13.01, 1.45, 30.67], [-13.13, 8.78, 30.8], [-10.42, 0.03, 27.76], [-12.9, 1.79, 27.53], [-14.42, 5.79, 43.41], [-11.59, 4.32, 43.41], [-11.58, 4.33, 40.28], [-14.42, 5.79, 40.29], [-14.42, 5.79, 37.07], [-11.59, 4.33, 37.07], [-11.59, 4.33, 33.88], [-14.42, 5.79, 33.88], [-14.42, 5.79, 30.8], [-11.52, 4.35, 30.79], [-11.47, 4.64, 27.83], [-14.21, 5.89, 27.79], [-6.06, 8.72, 43.41], [-3.22, 7.25, 43.41], [-3.22, 7.26, 40.28], [-6.06, 8.72, 40.29], [-6.06, 8.72, 37.07], [-3.23, 7.26, 37.07], [-3.23, 7.26, 33.88], [-6.06, 8.72, 33.88], [-6.02, 8.68, 30.58], [-3.21, 7.23, 30.66], [-3.06, 6.97, 27.47], [-5.87, 8.44, 27.39], [-4.57, 4.32, 43.41], [-1.74, 2.86, 43.41], [-1.74, 2.86, 40.28], [-4.58, 4.33, 40.29], [-4.58, 4.33, 37.07], [-1.75, 2.86, 37.07], [-1.75, 2.86, 33.88], [-4.58, 4.33, 33.88], [-4.6, 4.28, 30.6], [-1.78, 2.88, 30.63], [-1.5, 3.23, 27.3], [-4.71, 4.08, 27.38]], "relaxed_positions_A": [[-7.29, 3.74, 6.99], [-6.09, 5.48, 8.04], [-14.21, 1.08, 7.78], [-5.99, 7.81, 7.79], [-8.11, 8.63, 7.84], [-7.39, 2.65, 8.15], [-8.26, 6.3, 8.23], [-3.75, 5.42, 8.58], [-6.21, 3.13, 9.21], [-1.72, 2.62, 9.15], [-2.46, 6.11, 9.3], [-1.85, 0.14, 9.47], [-4.22, 0.94, 9.59], [-9.67, 7.7, 9.71], [-3.92, 3.39, 9.99], [-2.1, 5.21, 10.6], [-5.68, 5.25, 10.63], [-7.49, 3.4, 11.35], [-6.06, 7.77, 11.49], [-0.67, 1.0, 11.51], [-5.44, 0.08, 11.54], [-5.89, 6.2, 11.91], [-5.29, 2.57, 11.97], [-2.82, 3.19, 12.23], [-7.14, 5.59, 12.77], [-4.66, 6.22, 13.02], [-4.1, 2.63, 13.07], [-4.57, 8.69, 13.42], [-9.31, 7.8, 13.44], [-3.9, 1.05, 13.48], [-2.47, 5.37, 13.64], [-4.34, 3.58, 14.34], [-7.84, 3.58, 14.38], [-5.97, 5.37, 15.08], [-0.39, 1.05, 15.25], [-5.81, 7.8, 15.29], [-8.07, 8.69, 15.3], [-7.6, 2.63, 15.65], [-8.17, 6.22, 15.71], [-3.64, 5.59, 15.96], [-6.34, 3.2, 16.52], [-1.8, 2.58, 16.77], [-2.37, 6.17, 16.82], [-1.9, 0.1, 17.17], [-4.17, 0.99, 17.19], [-9.58, 7.74, 17.23], [-4.0, 3.42, 17.39], [-2.13, 5.21, 18.1], [-5.64, 5.21, 18.13], [-7.51, 3.42, 18.84], [-6.07, 7.74, 19.0], [-0.66, 0.99, 19.04], [-5.41, 0.1, 19.06], [-5.88, 6.17, 19.41], [-5.31, 2.58, 19.46], [-2.83, 3.2, 19.71], [-7.17, 5.65, 20.24], [-4.66, 6.23, 20.51], [-4.09, 2.6, 20.57], [-4.53, 8.73, 20.99], [-9.33, 7.76, 20.93], [-3.89, 1.04, 20.99], [-2.47, 5.41, 21.14], [-4.3, 3.56, 21.85], [-7.7, 3.53, 21.63], [-6.05, 5.38, 22.42], [-14.36, 1.14, 22.85], [-5.8, 7.8, 22.88], [-8.09, 8.61, 22.88], [-7.52, 2.69, 23.0], [-8.26, 6.04, 23.24], [-3.73, 5.67, 23.31], [-6.36, 3.43, 23.89], [-1.67, 2.51, 24.55], [-2.52, 6.19, 24.29], [-1.99, 0.15, 24.72], [-4.17, 1.12, 24.59], [-9.63, 7.72, 24.57], [-3.98, 3.38, 24.47], [-2.45, 5.12, 25.47], [-14.3, 3.74, 6.99], [-13.11, 5.48, 8.04], [-7.19, 1.08, 7.78], [-13.0, 7.81, 7.79], [-15.13, 8.63, 7.84], [-14.4, 2.65, 8.15], [-15.27, 6.3, 8.23], [-10.76, 5.42, 8.58], [-13.22, 3.13, 9.21], [-8.73, 2.62, 9.15], [-9.47, 6.11, 9.3], [-8.86, 0.14, 9.47], [-11.23, 0.94, 9.59], [-2.66, 7.7, 9.71], [-10.93, 3.39, 9.99], [-9.12, 5.21, 10.6], [-12.69, 5.25, 10.63], [-14.5, 3.4, 11.35], [-13.08, 7.77, 11.49], [-7.68, 1.0, 11.51], [-12.45, 0.08, 11.54], [-12.9, 6.2, 11.91], [-12.31, 2.57, 11.97], [-9.83, 3.19, 12.23], [-14.15, 5.59, 12.77], [-11.68, 6.22, 13.02], [-11.11, 2.63, 13.07], [-11.58, 8.69, 13.42], [-16.33, 7.8, 13.44], [-10.91, 1.05, 13.48], [-9.48, 5.37, 13.64], [-11.35, 3.58, 14.34], [-14.85, 3.58, 14.38], [-12.98, 5.37, 15.08], [-7.41, 1.05, 15.25], [-12.82, 7.8, 15.29], [-15.08, 8.69, 15.3], [-14.61, 2.63, 15.65], [-15.18, 6.22, 15.71], [-10.65, 5.59, 15.96], [-13.35, 3.2, 16.52], [-8.82, 2.58, 16.77], [-9.38, 6.17, 16.82], [-8.91, 0.1, 17.17], [-11.18, 0.99, 17.19], [-16.59, 7.74, 17.23], [-11.01, 3.42, 17.39], [-9.14, 5.21, 18.1], [-12.65, 5.21, 18.13], [-14.52, 3.42, 18.84], [-13.09, 7.74, 19.0], [-7.67, 0.99, 19.04], [-12.42, 0.1, 19.06], [-12.89, 6.17, 19.41], [-12.32, 2.58, 19.46], [-9.84, 3.2, 19.71], [-14.15, 5.56, 20.26], [-11.7, 6.22, 20.53], [-11.1, 2.6, 20.58], [-11.57, 8.71, 20.94], [-16.32, 7.84, 20.99], [-10.92, 1.03, 21.01], [-9.52, 5.35, 21.12], [-11.34, 3.56, 21.83], [-15.0, 3.66, 22.15], [-13.04, 5.36, 22.54], [-7.2, 1.1, 22.71], [-12.73, 7.85, 22.89], [-15.08, 8.72, 23.03], [-14.55, 2.7, 23.38], [-15.24, 6.31, 23.28], [-10.81, 5.57, 23.41], [-13.19, 3.35, 24.01], [-8.9, 2.51, 23.83], [-9.55, 6.12, 24.29], [-8.71, 0.18, 24.61], [-10.9, 0.85, 24.81], [-2.81, 7.7, 24.82], [-10.86, 3.15, 24.72], [-9.51, 5.14, 25.56], [-10.24, 7.25, 43.4], [-7.41, 5.79, 43.4], [-7.41, 5.8, 40.27], [-10.24, 7.26, 40.28], [-10.25, 7.26, 37.07], [-7.41, 5.79, 37.07], [-7.41, 5.79, 33.87], [-10.25, 7.26, 33.87], [-10.24, 7.34, 30.71], [-7.46, 5.76, 30.53], [-7.55, 5.52, 27.28], [-10.58, 7.57, 27.63], [-8.76, 2.86, 43.4], [-5.93, 1.39, 43.4], [-5.93, 1.4, 40.27], [-8.76, 2.86, 40.28], [-8.76, 2.86, 37.07], [-5.93, 1.4, 37.07], [-5.93, 1.4, 33.87], [-8.76, 2.86, 33.87], [-8.72, 2.81, 30.64], [-5.87, 1.37, 30.6], [-5.78, 1.15, 27.3], [-8.81, 2.58, 27.35], [-12.94, 1.39, 43.4], [-13.08, 8.72, 43.4], [-13.07, 8.73, 40.27], [-12.94, 1.4, 40.28], [-12.95, 1.4, 37.07], [-13.08, 8.73, 37.07], [-13.08, 8.73, 33.87], [-12.95, 1.4, 33.87], [-13.01, 1.45, 30.68], [-13.14, 8.78, 30.8], [-10.45, 0.05, 27.75], [-12.9, 1.81, 27.53], [-14.42, 5.79, 43.4], [-11.59, 4.32, 43.4], [-11.59, 4.33, 40.27], [-14.43, 5.79, 40.28], [-14.43, 5.79, 37.07], [-11.6, 4.33, 37.07], [-11.6, 4.33, 33.87], [-14.43, 5.79, 33.87], [-14.42, 5.79, 30.8], [-11.53, 4.35, 30.78], [-11.45, 4.64, 27.81], [-14.2, 5.9, 27.77], [-6.06, 8.72, 43.4], [-3.23, 7.25, 43.4], [-3.23, 7.26, 40.27], [-6.06, 8.73, 40.28], [-6.06, 8.73, 37.07], [-3.23, 7.26, 37.07], [-3.23, 7.26, 33.87], [-6.06, 8.73, 33.87], [-6.02, 8.69, 30.59], [-3.22, 7.23, 30.65], [-3.07, 6.94, 27.48], [-5.89, 8.38, 27.4], [-4.58, 4.32, 43.4], [-1.75, 2.86, 43.4], [-1.75, 2.86, 40.27], [-4.58, 4.33, 40.28], [-4.58, 4.33, 37.07], [-1.75, 2.86, 37.07], [-1.75, 2.86, 33.87], [-4.58, 4.33, 33.87], [-4.61, 4.28, 30.61], [-1.79, 2.88, 30.61], [-1.51, 3.25, 27.29], [-4.73, 4.08, 27.37]], "largest_force_eV_per_A": 0.071}, "run_times": ["structure search with the learned potential PET-MAD and D3 (232 atoms): 621 s on 16 vCPUs (AMD EPYC).", "r²SCAN+rVV10 potentials and edges of a bulk crystal in our DFT code, 2 runs (2 to 32 atoms): 5 to 19 s each on 16 vCPUs (AMD EPYC, Intel Xeon).", "HSE06 band edges of a bulk crystal in our DFT code (32 atoms): 12 s on 60 vCPUs (AMD EPYC).", "HSE06 band edges of a bulk crystal in our DFT code (2 atoms): 8 s on 16 vCPUs (AMD EPYC).", "r²SCAN+rVV10 relaxation of a slab in our DFT code, 3 runs (72 to 232 atoms): 41 to 553 s each on 16 vCPUs (AMD EPYC).", "r²SCAN+rVV10 single point of a slab in our DFT code, 3 runs (72 to 232 atoms): 66 to 357 s each on 16 vCPUs (AMD EPYC)."]}